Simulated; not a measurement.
{"series": "Adsorption of the dimethylaminosilanes on bare amorphous InGaZnO₄", "what_changes": "the number of amino groups", "about": "These values are gathered from the members' own records, and the series may have further members that aren't given here. A pair of members is compared in the methods that have both. The methods disagree on it if two put it in opposite orders, each by more than any stated margin, and it's otherwise too close to tell if one is within that margin. Signs are counted likewise. A percentage is null where the mean size is within the margin. Agreement between methods doesn't show that they're right.", "quantities": [{"quantity": "adsorption energy, in eV", "methods_and_checks": ["Plane-wave PAW DFT, with one adsorbate in a periodic slab's cell. A learned potential proposed the poses, r²SCAN+rVV10 relaxed the best, and the other functionals took its lowest structure, which they relaxed again on metals and left as it was elsewhere, so another form may be lower in them. Each value is for the lowest structure found in which the adsorbate stays whole, counted from the clean slab and the free adsorbate, and is negative for binding. A member that reacted in every start, or in effect in its lowest structure, is missing. Reactions weren't searched for and no barrier was calculated, so a member with no remark on a lower product may be only metastable too. Members can also differ in their cell, as each one's coverage shows, and unlike surfaces in their slab's thickness and in how fully they're ended."], "members": [{"member": "SiH4", "note": "0.9 per nm²; H partly bonded to the surface's Zn at 1.86 Å; the search also met a lower product of a reaction, at -2.08 eV in r²SCAN+rVV10; its class is unchecked against measurements", "r²SCAN+rVV10": -0.62, "rev-vdW-DF2": -0.49, "RPBE-D3": -0.5, "HSE06-D3": -0.64, "ωB97M-V": -0.59}, {"member": "SiH3(NMe2)", "note": "0.9 per nm²; Si bonded to the surface's O at 1.80 Å; the search also met a lower product of a reaction, at -3.24 eV in r²SCAN+rVV10; its class is unchecked against measurements", "r²SCAN+rVV10": -2.23, "rev-vdW-DF2": -1.85, "RPBE-D3": -1.78, "HSE06-D3": -2.17, "ωB97M-V": -2.21}, {"member": "SiH(NMe2)3", "note": "0.9 per nm²; Si bonded to the surface's O at 1.70 Å, with 1 Ga–O bond of the slab opened; the search also met a lower product of a reaction, at -3.19 eV in r²SCAN+rVV10; its class is unchecked against measurements", "r²SCAN+rVV10": -2.84, "rev-vdW-DF2": -2.34, "RPBE-D3": -2.22, "HSE06-D3": -2.8, "ωB97M-V": -2.86}], "agreement": {"margin": 0.05, "all methods": {"on_each_member's_sign": {"agree": 3, "disagree": 0}, "on_each_pair's_order": {"agree": 3, "disagree": 0}}, "rev-vdW-DF2 against r²SCAN+rVV10": {"on_each_member's_sign": {"agree": 3, "disagree": 0}, "on_each_pair's_order": {"agree": 3, "disagree": 0}, "mean_difference": 0.337, "mean_absolute_difference_as_percent_of_the_mean_size": 17.8, "mean_absolute_difference_in_changes_between_members_as_percent_of_their_mean_size": 16.7}, "RPBE-D3 against r²SCAN+rVV10": {"on_each_member's_sign": {"agree": 3, "disagree": 0}, "on_each_pair's_order": {"agree": 3, "disagree": 0}, "mean_difference": 0.397, "mean_absolute_difference_as_percent_of_the_mean_size": 20.9, "mean_absolute_difference_in_changes_between_members_as_percent_of_their_mean_size": 22.5}, "HSE06-D3 against r²SCAN+rVV10": {"on_each_member's_sign": {"agree": 3, "disagree": 0}, "on_each_pair's_order": {"agree": 3, "disagree": 0}, "mean_difference": 0.0267, "mean_absolute_difference_as_percent_of_the_mean_size": 2.1, "mean_absolute_difference_in_changes_between_members_as_percent_of_their_mean_size": 3.6}, "ωB97M-V against r²SCAN+rVV10": {"on_each_member's_sign": {"agree": 3, "disagree": 0}, "on_each_pair's_order": {"agree": 3, "disagree": 0}, "mean_difference": 0.01, "mean_absolute_difference_as_percent_of_the_mean_size": 1.2, "mean_absolute_difference_in_changes_between_members_as_percent_of_their_mean_size": 2.3}}}]}